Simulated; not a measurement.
{"series": "Adsorption of the methylaluminium chlorides on β-Si₃N₄(10-10) with 4.5 NH₂ and 4.5 NH per nm²", "what_changes": "the number of Cl", "about": "These values are gathered from the members' own records, and the series may have further members that aren't given here. A pair of members is compared in the methods that have both. The methods disagree on it if two put it in opposite orders, each by more than any stated margin, and it's otherwise too close to tell if one is within that margin. Signs are counted likewise. A percentage is null where the mean size is within the margin. Agreement between methods doesn't show that they're right.", "quantities": [{"quantity": "adsorption energy, in eV", "methods_and_checks": ["Plane-wave PAW DFT, with one adsorbate in a periodic slab's cell. A learned potential proposed the poses, r²SCAN+rVV10 relaxed the best, and the other functionals took its lowest structure, which they relaxed again on metals and left as it was elsewhere, so another form may be lower in them. Each value is for the lowest structure found in which the adsorbate stays whole, counted from the clean slab and the free adsorbate, and is negative for binding. A member that reacted in every start, or in effect in its lowest structure, is missing. Reactions weren't searched for and no barrier was calculated, so a member with no remark on a lower product may be only metastable too. Members can also differ in their cell, as each one's coverage shows, and unlike surfaces in their slab's thickness and in how fully they're ended."], "members": [{"member": "AlMe3", "note": "0.8 per nm²; Al bonded to the surface's N at 2.03 Å; counted from the monomer, though its vapour can be largely dimers; its class is unchecked against measurements", "r²SCAN+rVV10": -1.61, "rev-vdW-DF2": -1.45, "RPBE-D3": -1.47, "HSE06-D3": -1.69, "ωB97M-V": -1.63}, {"member": "AlMe2Cl", "note": "0.8 per nm²; Al bonded to the surface's N at 1.99 Å, hydrogen-bonded; counted from the monomer, though its vapour can be largely dimers; its class is unchecked against measurements", "r²SCAN+rVV10": -1.97, "rev-vdW-DF2": -1.81, "RPBE-D3": -1.81, "HSE06-D3": -2.09, "ωB97M-V": -1.99}, {"member": "AlCl3", "note": "0.8 per nm²; Al bonded to the surface's N at 2.02 Å, hydrogen-bonded; counted from the monomer, though its vapour can be largely dimers; its class is unchecked against measurements", "r²SCAN+rVV10": -2.69, "rev-vdW-DF2": -2.48, "RPBE-D3": -2.42, "HSE06-D3": -2.89, "ωB97M-V": -2.75}], "agreement": {"margin": 0.05, "all methods": {"on_each_member's_sign": {"agree": 3, "disagree": 0}, "on_each_pair's_order": {"agree": 3, "disagree": 0}}, "rev-vdW-DF2 against r²SCAN+rVV10": {"on_each_member's_sign": {"agree": 3, "disagree": 0}, "on_each_pair's_order": {"agree": 3, "disagree": 0}, "mean_difference": 0.177, "mean_absolute_difference_as_percent_of_the_mean_size": 8.5, "mean_absolute_difference_in_changes_between_members_as_percent_of_their_mean_size": 4.6}, "RPBE-D3 against r²SCAN+rVV10": {"on_each_member's_sign": {"agree": 3, "disagree": 0}, "on_each_pair's_order": {"agree": 3, "disagree": 0}, "mean_difference": 0.19, "mean_absolute_difference_as_percent_of_the_mean_size": 9.1, "mean_absolute_difference_in_changes_between_members_as_percent_of_their_mean_size": 12.0}, "HSE06-D3 against r²SCAN+rVV10": {"on_each_member's_sign": {"agree": 3, "disagree": 0}, "on_each_pair's_order": {"agree": 3, "disagree": 0}, "mean_difference": -0.133, "mean_absolute_difference_as_percent_of_the_mean_size": 6.4, "mean_absolute_difference_in_changes_between_members_as_percent_of_their_mean_size": 11.1}, "ωB97M-V against r²SCAN+rVV10": {"on_each_member's_sign": {"agree": 3, "disagree": 0}, "on_each_pair's_order": {"agree": 3, "disagree": 0}, "mean_difference": -0.0333, "mean_absolute_difference_as_percent_of_the_mean_size": 1.6, "mean_absolute_difference_in_changes_between_members_as_percent_of_their_mean_size": 3.7}}}]}